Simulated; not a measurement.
{"material": "I4/mmm SrO₂(001) on Pnma Cd₂GeAs₄(001)", "family": "junctions of semiconductors and insulators", "design": {"substrate": "Cd2GeAs4", "film": "SrO2", "fit": 1}, "method": "One abrupt interface between two stoichiometric slabs in vacuum, at 0 K, with the film strained to the substrate. Indices are on the axes of each space group's standard setting. Each crystal was relaxed beforehand in r²SCAN+rVV10 in VASP. The learned potential PET-MAD ranked its faces and endings, and with D3 chose the arrangement, and but for magnetic metals and some other magnets set the film's thinning and inner displacements and each slab's far face, which DFT holds as they are. r²SCAN+rVV10 in our DFT code (PAW, 480 eV, dipole correction) relaxed up to 6 Å on each side of the interface, and the same atoms of each slab alone, for up to three pairs of endings. The values are those of the pair with the highest work of separation less the cost of its two cuts, which is the potential's less what the bare slabs gain in DFT. Band edges are those of the unstrained bulk crystals in HSE06, plus any spin–orbit shift, lined up by the atoms' potentials in each slab's middle, and followed to the interface along any field there. The spin–orbit shifts of Cd₂GeAs₄ and SrO₂ are from r²SCAN in VASP.", "check_against_measurements": {"summary": "The valence offsets were compared with published measurements on 103 pairs, whatever face was measured, and the conduction offsets on 40, many of them derived from measured gaps. They were 0.91 and 0.93 eV off (root mean square). Half of the valence offsets were within 0.38 eV, but 19 missed by over 1 eV, and the worst by 3.9 eV. Sorted afterwards, those with a face that is said to be made neutral by a partly filled plane, or with a warning of a field, did no better than predicting no change, and those with a gap of over 6 eV were about 1.2 eV off. The work and the dipole are unchecked. About a fifth of the library was added after this comparison: most of its magnets, ordered alloys and semimetals, every crystal of over 24 atoms, and those with Pr, Nd or a noble gas.", "properties": {"valence offset": {"bar": "missed, with a mean error in a change of 0.92 eV, against a bar of 0.35 and 1.76 for predicting no change", "least_change_taken_as_resolved": "0.95 eV"}, "conduction offset": {"bar": "missed, with a mean error in a change of 0.70 eV, against a bar of 0.35 and 1.42 for predicting no change", "least_change_taken_as_resolved": "0.95 eV"}}}, "known_limit": "Our DFT code often warns that a k-mesh, which is shifted off Γ, lacks the crystal's symmetry. For 107 bulk crystals with that warning, the HSE06 gaps were within 0.1 eV of VASP's. Its effect on the slabs is untested.", "warnings": ["Only those faces of Cd₂GeAs₄ that have small cells were tried, so it may have one of lower energy.", "Nothing tests how far the two crystals would react in time, or whether this interface could be grown. Other faces, endings or oxygen contents can give very different values."], "caution": "Some of these results are doubtful; see the notes after them.", "substrate": {"formula": "Cd2GeAs4", "space_group": "Pnma", "lattice_lengths_A": [7.23, 7.416, 12.73], "face": "(001)", "cells_in_the_ending": 1, "outer_planes_before_relaxing": "As₂, Cd₂ at 0.6 Å, GeAs at 1.2 Å, As at 1.7 Å", "on_the_relaxed_bare_face": "each element's outermost atom lies at a depth of 0.0 Å for As, 1.2 Å for Cd and 1.3 Å for Ge", "hse06_gap_eV": 0.73, "r2scan_rvv10_gap_without_spin_orbit_coupling_eV": 0.57, "spin_orbit_coupling_included": true, "bare_ionisation_energy_eV": 4.81, "bare_electron_affinity_eV": 4.08}, "film": {"formula": "SrO2", "space_group": "I4/mmm", "lattice_lengths_A": [3.532, 3.532, 6.64], "face": "(001)", "cells_in_the_ending": 1, "outer_planes_before_relaxing": "O, Sr at 0.7 Å, O at 1.5 Å", "on_the_relaxed_bare_face": "each element's outermost atom lies at a depth of 0.0 Å for O and 0.7 Å for Sr", "note": "The lattice lengths are the unstrained crystal's, and the bare levels the strained film's.", "hse06_gap_eV": 4.7, "r2scan_rvv10_gap_without_spin_orbit_coupling_eV": 3.46, "spin_orbit_coupling_included": true, "bare_ionisation_energy_eV": 5.95, "bare_electron_affinity_eV": 1.25}, "fit": "4 cells of SrO₂(001) on 1 of Cd₂GeAs₄(001), with [010] along [100], in 53.6 Å² and 128 atoms; the film is strained by +5.0% and +2.4% in the plane and −1.7% along its normal", "values": {"valence_offset_eV": -1.7, "conduction_offset_eV": 2.27, "work_of_separation_J_per_m2": 0.7, "shortest_distance_across_A": 1.72, "interface_dipole_eV": -0.56, "alignment": "straddling (type I), with the lower conduction edge in Cd₂GeAs₄ and the higher valence edge in Cd₂GeAs₄"}, "standard_errors": {}, "definitions": {"valence_offset_eV": "The film's valence edge less the substrate's.", "conduction_offset_eV": "The film's conduction edge less the substrate's.", "work_of_separation_J_per_m2": "The energy to part the interface into two relaxed slabs, with the film still strained.", "shortest_distance_across_A": "The shortest distance between an atom of the substrate and one of the film.", "interface_dipole_eV": "How far joining raises the film's levels against the substrate's, from where a common vacuum level puts them."}, "search": ["the learned potential PET-MAD, with D3's dispersion, relaxed 32 placings, and has a work of separation of 0.69 J/m² for this one", "Cd₂GeAs₄ ends, before relaxing and in one cell of its face, in As₂, Cd₂ at 0.6 Å, GeAs at 1.2 Å, As at 1.7 Å", "SrO₂ ends, before relaxing and in one cell of its face, in O, Sr at 0.7 Å, O at 1.5 Å"], "other_endings": [], "bonding": "shortest distance across 1.72 Å (O–As, the film's atom first); contacts within 1.17 times their covalent radii and 0.7 Å of both atoms' shortest: O–As 1.9 per nm² at 1.72 Å, O–Cd 3.7 per nm² at 2.33 Å, Sr–As 1.9 per nm² at 3.26 Å", "structure": {"cell_A": [[7.23, 0.0, 0.0], [0.0, 7.416, 0.0], [0.0, 0.0, 57.6]], "symbols": "As As Cd Cd Ge As As As As Ge Cd Cd As As As As Cd Cd Ge As As As As Ge Cd Cd As As As As Cd Cd Ge As As As As Ge Cd Cd As As As As Cd Cd Ge As As As As Ge Cd Cd As As O Sr O O Sr O O Sr O O Sr O O Sr O O Sr O O Sr O O Sr O O Sr O O Sr O O Sr O O Sr O O Sr O O Sr O O Sr O O Sr O O Sr O O Sr O O Sr O O Sr O O Sr O O Sr O O Sr O O Sr O", "substrate_atoms": 56, "positions_from_the_learned_potential_A": [[0.28, 3.78, 7.03], [0.27, 7.35, 7.03], [2.63, 0.0, 8.16], [2.63, 3.7, 8.17], [6.76, 1.86, 8.34], [6.48, 5.56, 8.37], [4.38, 1.85, 8.91], [2.92, 5.56, 10.08], [0.81, 1.85, 10.45], [0.54, 5.56, 10.49], [4.31, 0.21, 11.11], [4.31, 3.51, 11.11], [6.9, 3.62, 11.68], [6.9, 0.08, 11.68], [3.29, 3.61, 13.56], [3.29, 0.1, 13.56], [0.67, 0.19, 14.13], [0.67, 3.52, 14.13], [4.19, 5.56, 14.74], [4.44, 1.85, 14.81], [6.56, 5.56, 15.28], [0.68, 1.85, 16.3], [2.79, 5.56, 16.77], [3.04, 1.85, 16.84], [6.56, 7.23, 17.44], [6.56, 3.9, 17.44], [3.94, 3.81, 18.02], [3.94, 7.32, 18.02], [0.33, 3.81, 19.93], [0.33, 7.32, 19.93], [2.95, 7.23, 20.5], [2.95, 3.9, 20.5], [6.65, 1.85, 21.1], [6.4, 5.56, 21.17], [4.29, 1.85, 21.64], [2.94, 5.56, 22.67], [0.83, 1.85, 23.14], [0.58, 5.56, 23.21], [4.28, 0.19, 23.81], [4.28, 3.52, 23.81], [6.91, 3.61, 24.38], [6.91, 0.1, 24.38], [3.28, 3.58, 26.24], [3.2, 7.37, 26.22], [0.57, 0.18, 26.91], [0.66, 3.64, 26.86], [4.21, 5.49, 27.46], [4.45, 1.73, 27.31], [6.57, 5.58, 28.13], [0.75, 1.96, 29.05], [2.82, 5.36, 29.5], [3.14, 1.78, 29.33], [6.68, 0.04, 30.31], [6.55, 3.93, 30.36], [3.97, 3.55, 30.68], [4.04, 7.24, 30.48], [0.89, 2.56, 50.57], [6.32, 4.43, 49.78], [0.9, 2.59, 49.07], [6.2, 4.45, 47.29], [4.54, 6.29, 46.55], [6.46, 4.43, 45.82], [4.65, 6.28, 44.05], [6.46, 4.42, 43.3], [4.65, 6.28, 42.56], [6.46, 4.43, 40.78], [4.65, 6.28, 40.04], [6.46, 4.43, 39.29], [4.65, 6.28, 37.52], [6.41, 4.58, 36.85], [4.76, 6.49, 36.05], [6.27, 4.11, 33.69], [4.72, 5.96, 33.69], [6.89, 4.79, 32.49], [4.5, 2.56, 50.57], [2.7, 4.43, 49.78], [4.52, 2.59, 49.07], [2.59, 4.45, 47.29], [0.92, 6.29, 46.55], [2.85, 4.43, 45.82], [1.04, 6.28, 44.05], [2.85, 4.42, 43.3], [1.04, 6.28, 42.56], [2.85, 4.43, 40.78], [1.04, 6.28, 40.04], [2.85, 4.43, 39.29], [1.04, 6.28, 37.52], [2.79, 4.38, 36.86], [0.79, 6.47, 36.05], [2.61, 4.78, 34.49], [1.36, 6.65, 33.52], [3.02, 4.26, 33.13], [0.89, 6.27, 50.57], [6.32, 0.72, 49.78], [0.9, 6.3, 49.07], [6.2, 0.74, 47.29], [4.54, 2.58, 46.55], [6.46, 0.72, 45.82], [4.65, 2.57, 44.05], [6.46, 0.72, 43.3], [4.65, 2.57, 42.56], [6.46, 0.72, 40.78], [4.65, 2.57, 40.04], [6.46, 0.72, 39.29], [4.65, 2.57, 37.52], [6.45, 0.86, 36.83], [4.72, 2.79, 36.03], [6.44, 0.53, 33.79], [4.51, 2.14, 33.53], [6.9, 0.99, 32.42], [4.5, 6.27, 50.57], [2.7, 0.72, 49.78], [4.52, 6.3, 49.07], [2.59, 0.74, 47.29], [0.92, 2.58, 46.55], [2.85, 0.72, 45.82], [1.04, 2.57, 44.05], [2.85, 0.72, 43.3], [1.04, 2.57, 42.56], [2.85, 0.72, 40.78], [1.04, 2.57, 40.04], [2.85, 0.72, 39.29], [1.04, 2.57, 37.52], [2.8, 0.71, 36.73], [0.73, 2.84, 36.09], [2.62, 1.05, 34.41], [1.11, 2.79, 33.66], [3.49, 0.01, 32.1]], "relaxed_positions_A": [[0.28, 3.78, 7.03], [0.27, 7.35, 7.03], [2.63, 0.0, 8.16], [2.63, 3.7, 8.17], [6.76, 1.86, 8.34], [6.48, 5.56, 8.37], [4.38, 1.85, 8.91], [2.92, 5.56, 10.08], [0.81, 1.85, 10.45], [0.54, 5.56, 10.49], [4.31, 0.21, 11.11], [4.31, 3.51, 11.11], [6.9, 3.62, 11.68], [6.9, 0.08, 11.68], [3.29, 3.61, 13.56], [3.29, 0.1, 13.56], [0.67, 0.19, 14.13], [0.67, 3.52, 14.13], [4.19, 5.56, 14.74], [4.44, 1.85, 14.81], [6.56, 5.56, 15.28], [0.68, 1.85, 16.3], [2.79, 5.56, 16.77], [3.04, 1.85, 16.84], [6.56, 7.23, 17.44], [6.56, 3.9, 17.44], [3.94, 3.81, 18.02], [3.94, 7.32, 18.02], [0.33, 3.81, 19.93], [0.33, 7.32, 19.93], [2.95, 7.23, 20.5], [2.95, 3.9, 20.5], [6.65, 1.85, 21.1], [6.4, 5.56, 21.17], [4.29, 1.85, 21.64], [2.94, 5.56, 22.67], [0.83, 1.85, 23.14], [0.58, 5.56, 23.21], [4.28, 0.19, 23.81], [4.28, 3.52, 23.81], [6.91, 3.61, 24.38], [6.91, 0.1, 24.38], [3.28, 3.58, 26.26], [3.22, 7.42, 26.23], [0.58, 0.22, 26.91], [0.65, 3.6, 26.88], [4.23, 5.52, 27.45], [4.45, 1.75, 27.37], [6.59, 5.58, 28.13], [0.71, 1.95, 29.1], [2.8, 5.39, 29.48], [3.1, 1.83, 29.38], [6.67, -0.0, 30.36], [6.51, 3.94, 30.39], [3.89, 3.62, 30.74], [4.0, 7.27, 30.51], [0.89, 2.54, 50.57], [6.32, 4.41, 49.77], [0.9, 2.58, 49.06], [6.21, 4.44, 47.28], [4.54, 6.27, 46.54], [6.46, 4.41, 45.81], [4.65, 6.26, 44.04], [6.46, 4.41, 43.3], [4.66, 6.26, 42.55], [6.46, 4.41, 40.78], [4.66, 6.26, 40.03], [6.46, 4.41, 39.28], [4.65, 6.26, 37.51], [6.42, 4.59, 36.85], [4.81, 6.5, 36.06], [6.27, 4.09, 33.71], [4.75, 5.95, 33.7], [6.91, 4.78, 32.53], [4.5, 2.54, 50.57], [2.71, 4.41, 49.77], [4.52, 2.58, 49.06], [2.59, 4.44, 47.28], [0.92, 6.27, 46.54], [2.85, 4.41, 45.81], [1.04, 6.26, 44.04], [2.85, 4.41, 43.3], [1.04, 6.26, 42.55], [2.85, 4.41, 40.78], [1.04, 6.26, 40.03], [2.85, 4.41, 39.28], [1.04, 6.26, 37.51], [2.8, 4.36, 36.86], [0.8, 6.46, 36.06], [2.65, 4.77, 34.52], [1.37, 6.64, 33.56], [3.02, 4.27, 33.14], [0.89, 6.25, 50.57], [6.32, 0.7, 49.77], [0.9, 6.28, 49.06], [6.21, 0.73, 47.28], [4.54, 2.56, 46.54], [6.46, 0.7, 45.81], [4.65, 2.56, 44.04], [6.46, 0.7, 43.3], [4.66, 2.56, 42.55], [6.46, 0.7, 40.78], [4.66, 2.55, 40.03], [6.46, 0.7, 39.28], [4.65, 2.56, 37.51], [6.47, 0.87, 36.82], [4.76, 2.79, 36.04], [6.44, 0.5, 33.82], [4.52, 2.14, 33.58], [6.9, 0.96, 32.46], [4.5, 6.25, 50.57], [2.71, 0.7, 49.77], [4.52, 6.28, 49.06], [2.59, 0.73, 47.28], [0.92, 2.56, 46.54], [2.85, 0.7, 45.81], [1.04, 2.56, 44.04], [2.85, 0.7, 43.3], [1.04, 2.56, 42.55], [2.85, 0.7, 40.78], [1.04, 2.55, 40.03], [2.85, 0.7, 39.28], [1.04, 2.56, 37.51], [2.82, 0.68, 36.75], [0.73, 2.86, 36.1], [2.62, 1.06, 34.45], [1.11, 2.79, 33.69], [3.48, -0.01, 32.15]], "largest_force_eV_per_A": 0.047}, "notes_on_the_results": {"warnings": ["In the slab of SrO₂, the elements' potentials have shifted from the bulk's by amounts that differ by 0.36 eV, and their mean places its edges.", "The crystals have begun to react or mix, and the values include that. These atoms have lost at least half of their shortest bonds to their own crystal, and are bonded to the other: 1 O of SrO₂ (from O to As).", "The comparison with measurements had no search of the whole zone, and took every spin–orbit shift from r²SCAN, so it doesn't test how the edges of Cd₂GeAs₄ are found here."]}, "run_times": ["structure search with the learned potential PET-MAD and D3 (128 atoms): 326 s on 16 vCPUs (AMD EPYC).", "r²SCAN+rVV10 potentials and edges of a bulk crystal in our DFT code, 2 runs (3 to 28 atoms): 7 to 20 s each on 16 vCPUs (AMD EPYC, Intel Xeon).", "HSE06 band edges of a bulk crystal in our DFT code (28 atoms): 53 s on 60 vCPUs (AMD EPYC).", "HSE06 band edges of a bulk crystal in our DFT code (3 atoms): 8 s on 16 vCPUs (Intel Xeon).", "r²SCAN+rVV10 relaxation of a slab in our DFT code, 3 runs (56 to 128 atoms): 55 to 254 s each on 16 vCPUs (Intel Xeon).", "r²SCAN+rVV10 single point of a slab in our DFT code, 3 runs (56 to 128 atoms): 58 to 320 s each on 16 vCPUs (Intel Xeon).", "HSE06 band edges of Cd₂GeAs₄, at listed points and over the zone, in our DFT code (28 atoms): 30 s on 16 vCPUs (AMD EPYC).", "HSE06 band edges of SrO₂, at listed points and over the zone, in our DFT code (3 atoms): 11 s on 16 vCPUs (Intel Xeon)."]}